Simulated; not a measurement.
{"series": "Thermal ALD from MoF6 and Si2H6", "what_changes": "the film or its face", "about": "These values are gathered from the members' own records, and the series may have further members that aren't given here. A pair of members is compared in the methods that have both. The methods disagree on it if two put it in opposite orders, each by more than any stated margin, and it's otherwise too close to tell if one is within that margin. Signs are counted likewise. A percentage is null where the mean size is within the margin. Agreement between methods doesn't show that they're right.", "quantities": [{"quantity": "the lowest temperature at which the film grows, limited or not, in K", "methods_and_checks": ["Our own mean-field simulations of thermal ALD on one face of the film, every 25 °C from 50 to 650 °C, with rate constants from plane-wave DFT: rev-vdW-DF2's structures and vibrations, and each functional's single points. Doses are 10 Pa of the precursor for 2 s and 100 Pa of each co-reactant for 10 s. optB88-vdW is close kin to rev-vdW-DF2, and RPBE has no dispersion, which can give a molecule a false barrier to landing. The model has only the film's own surface and buries free carbon only where a quantity says so, so it can miss the decomposition that ends a real window. It assumes that by-products never return, so that an uphill cycle can run, that a dose of Si or B limits itself, and that just one layer of a compound film can react in a cycle, and mixes freely. It also assumes that H and a co-reactant's own species don't crowd the precursor's, though in DFT's layers they do. Many windows rest on that, so a note gives rev-vdW-DF2's value with shared crowding where it differs. Each cycle has its own list of steps, whose choice can change a carbon-bearing precursor's growth hundreds of times, and decide whether there is any. A full layer can jam, since a step's products need their whole size in it, which can give a false lack of growth. Growth can be very sensitive to those sizes: making one residue 7% smaller cut one cycle's a hundredfold, and giving fragments that differ only in H their own sizes, in place of one, moved some onsets by over 200 K, in several functionals alike. Growth counts as the film's where it's near its composition, the precursor doesn't go on depositing with its residues, and no one foreign solid stays favoured, with over one atom a nm² of its foreign elements on the face, through all the doses (in unlimited growth, the precursor's) of the last cycle, or of most of the last ones where they swing. One usually is after some dose, so a real film may be impure. Growth doesn't count as self-limited where a longer dose of the precursor, or of a co-reactant with Al or Zn, was found to raise the deposit steeply, to several layers. All four functionals put every checked deposition from a halide, a carbonyl or RuO4 too far uphill, by about half of its enthalpy's mean size, so a lack of growth, or etching, may be false even where they agree. This model missed our pass mark against published processes (70% of each outcome right, and temperatures within 50 K, better than guessing their median and 75% in order). So did an earlier version, whose cases guided its changes. It ran at its own doses, on flat faces, and is fitted to no case, but wasn't built blind to any. Growth counted, self-limited or not, at any temperature that the paper tried, unless one foreign solid stayed favoured. The figures are rev-vdW-DF2's. Its new cases are too few for a pass. Of 6 processes that grew the metal, it grew it in 3, but all of those are just old cases with one more dose. In 6 that grew an oxide or a nitride, it grew no metal, but nothing else either. For 7 precursors, its temperatures of decomposition were a mean 219 K from the published ones (42% of the absolute temperature; +162 K with its sign), or 120 K (23%; +40 K) if their carbon can become graphite, against 85 K for guessing their median. Many of the published ones are only upper bounds, and one is disputed. On the old cases, which are no test of the changes, it grew the metal in 19 of the 24 that did (RPBE in 4, and rev-vdW-DF2 in 2 if every adsorbate crowds every other), and wrongly in 3 of the 11 that didn't. It was off by 78 K (16%; +58 K) in 18 lowest reported temperatures of growth, against 47 K for guessing, and by 267 K (50%; +255 K) in 8 of decomposition, or 126 K (24%; +37 K) with graphite, against 86 K. Temperatures outside 50 to 650 °C count as those ends, and without graphite 9 of the 15 precursors didn't decompose below 650 °C. Most of the processes that grew the metal burn the ligands of Ru, Rh or Ir, and none confirms the model's growth from a chloride, or of a silicide or an aluminide. The model also missed our pass mark on published processes for Co, Cu, Ni, Pt, W and four nitrides, with no silicide or aluminide among them. They were listed beforehand, but the model was then changed after runs on closely related cycles, and a few weren't calculated. In rev-vdW-DF2 it grew the metal in 13 of 15 that did (7 if every adsorbate crowds every other, and 4 in RPBE), though two of those were only a Cu precursor's own decomposition. The count stayed at 13 until more of nitrogen's steps were added, which made it 14, but that came after these results had been seen, so the gain is no test. It grew the metal in just 2 of 12 more that had been set aside as poorer tests. It grew a conducting nitride in 2 of 10 that did, and only from 450 °C. Of 28 that gave an oxide, another nitride or nothing, it wrongly grew the conductor in 11 (4 with that crowding), and nothing in 14. With O₂ or O₃ as the only co-reactant, all 12 processes of Co, Cu, Ni and W really gave oxides, but it gave the metal in 7. It was off by a mean 122 K (23% of the absolute temperature; +89 K with its sign) in 11 lowest reported temperatures of growth, most of all on the nitrides, against 79 K for guessing their median. In 11 temperatures of decomposition, many only bounds and none on Cu or Ni, it was off by 264 K (51%; +264 K), or 135 K (26%; +84 K) with graphite, against 66 K. Those figures count as 650 °C the 2 that didn't grow below that, and the 7 that didn't decompose (1 with graphite)."], "members": [{"member": "Mo(110)", "note": "Perhaps lower in optB88-vdW and RPBE. With shared crowding, none. The cycles already deposit from 323 K in rev-vdW-DF2 (solid Mo3Si) and 323 K in r²SCAN+rVV10 (solid Mo5Si3), and only the favouring of that solid keeps this from counting. How much of it would form wasn't calculated. At 250 °C rev-vdW-DF2 favours solid MoSi2 after Si2H6, by 0.51 eV an atom. The model keeps such atoms on top, for another dose to remove, so a real film may be less pure, or that solid. MoF5 leaves as fast as its vapour pressure in the model allows at 50 to 75 °C in r²SCAN+rVV10. That rate is an upper bound, and the pressure can be several powers of ten off, so any etching, onset or end of growth there is unsure. ", "r²SCAN+rVV10": 398.0, "optB88-vdW": 323.0, "RPBE": 323.0}, {"member": "Mo(111)", "note": "With shared crowding, 398 K. The cycles already deposit from 423 K in rev-vdW-DF2 (solid MoSi2) and 423 K in RPBE (solid MoSi2), and only the favouring of that solid keeps this from counting. How much of it would form wasn't calculated. The model keeps such atoms on top, for another dose to remove, so a real film may be less pure, or that solid. MoF5 leaves as fast as its vapour pressure in the model allows at 50 °C in r²SCAN+rVV10. That rate is an upper bound, and the pressure can be several powers of ten off, so any etching, onset or end of growth there is unsure. At 125 °C in rev-vdW-DF2 the cycles don't settle, but swing, and their mean is given. Such swings need the model's uniform layer, and may not be real. Whether the film grows up to 400 °C in rev-vdW-DF2 is reversed if a metal atom can join or leave the film with one halogen, as at a kink. Near or below the simulated amounts of F*, DFT's layers rebuild the face or react, so their saturation is unsure, and a real face may go on reacting.", "rev-vdW-DF2": 573.0, "r²SCAN+rVV10": 698.0, "optB88-vdW": 573.0, "RPBE": 498.0}, {"member": "Mo(321)", "note": "Perhaps lower in rev-vdW-DF2, optB88-vdW and RPBE. With shared crowding, 748 K. The cycles already deposit from 323 K in r²SCAN+rVV10 (solid Mo5Si3), and only the favouring of that solid keeps this from counting. How much of it would form wasn't calculated. At 225 °C rev-vdW-DF2 favours solid MoF3 after MoF6, by 0.09 eV an atom; and MoSi2 after Si2H6, by 1.07 eV an atom. The model keeps such atoms on top, for another dose to remove, so a real film may be less pure, or that solid. In the model all sites are alike, and each fragment and top has the best place that was found, so on this face every site can act as the step's edge, and the terraces have no paths of their own. MoF4 or MoF5 leaves as fast as its vapour pressure in the model allows at 50 to 75 and 200 °C in r²SCAN+rVV10; 50 °C in optB88-vdW. That rate is an upper bound, and the pressure can be several powers of ten off, so any etching, onset or end of growth there is unsure. Up to 400 °C the film is etched as MoF4 in only some functionals (400 °C in RPBE), so that may be their error.", "rev-vdW-DF2": 323.0, "optB88-vdW": 323.0, "RPBE": 323.0}, {"member": "Mo₃Si(110)", "note": "None up to 923 K in rev-vdW-DF2, r²SCAN+rVV10, optB88-vdW and RPBE. MoF4 leaves as fast as its vapour pressure in the model allows at 225 °C in r²SCAN+rVV10. That rate is an upper bound, and the pressure can be several powers of ten off, so any etching, onset or end of growth there is unsure. In rev-vdW-DF2 at 175 to 400 °C a dose converts or removes nearly all of the main solid in the one layer within reach, so with a deeper reach it might go on. Near or below the simulated amounts of F*, DFT's layers rebuild the face or react, so their saturation is unsure, and a real face may go on reacting."}, {"member": "Mo₅Si₃(110)", "note": "None up to 923 K in rev-vdW-DF2, r²SCAN+rVV10, optB88-vdW and RPBE. MoF5 leaves as fast as its vapour pressure in the model allows at 50 to 75 °C in r²SCAN+rVV10. That rate is an upper bound, and the pressure can be several powers of ten off, so any etching, onset or end of growth there is unsure. Near or below the simulated amounts of F*, DFT's layers rebuild the face or react, so their saturation is unsure, and a real face may go on reacting."}, {"member": "hexagonal MoSi₂(10-11)", "note": "None up to 923 K in RPBE. With shared crowding, 573 K. MoF4 leaves as fast as its vapour pressure in the model allows at 200 °C in r²SCAN+rVV10; 150 °C in optB88-vdW. That rate is an upper bound, and the pressure can be several powers of ten off, so any etching, onset or end of growth there is unsure. In rev-vdW-DF2 at 150 to 400 °C a dose converts or removes nearly all of the main solid in the one layer within reach, so with a deeper reach it might go on. Near or below the simulated amounts of F*, DFT's layers rebuild the face or react, so their saturation is unsure, and a real face may go on reacting.", "r²SCAN+rVV10": 423.0, "optB88-vdW": 398.0}, {"member": "tetragonal MoSi₂(110)", "note": "With shared crowding, 373 K. At 250 °C rev-vdW-DF2 favours solid MoF3 after MoF6, by 0.34 eV an atom. The model keeps such atoms on top, for another dose to remove, so a real film may be less pure, or that solid. MoF4 or MoF5 leaves as fast as its vapour pressure in the model allows at 100 to 125 °C in rev-vdW-DF2; 50 to 75 °C in r²SCAN+rVV10; 50 °C in optB88-vdW. That rate is an upper bound, and the pressure can be several powers of ten off, so any etching, onset or end of growth there is unsure. In rev-vdW-DF2 at 100 to 400 °C a dose converts or removes nearly all of the main solid in the one layer within reach, so with a deeper reach it might go on. Near or below the simulated amounts of F*, DFT's layers rebuild the face or react, so their saturation is unsure, and a real face may go on reacting.", "r²SCAN+rVV10": 523.0, "RPBE": 398.0}, {"member": "tetragonal MoSi₂(112)", "note": "None up to 923 K in RPBE. With shared crowding, 698 K. In rev-vdW-DF2 at 225 to 400 °C a dose converts or removes nearly all of the main solid in the one layer within reach, so with a deeper reach it might go on. Near or below the simulated amounts of F* and Si*, DFT's layers rebuild the face or react, so their saturation is unsure, and a real face may go on reacting.", "rev-vdW-DF2": 498.0, "r²SCAN+rVV10": 548.0, "optB88-vdW": 523.0}]}, {"quantity": "the width of the film's window of self-limited growth up to 400 °C, in K (25 for each temperature in it)", "methods_and_checks": ["Our own mean-field simulations of thermal ALD on one face of the film, every 25 °C from 50 to 650 °C, with rate constants from plane-wave DFT: rev-vdW-DF2's structures and vibrations, and each functional's single points. Doses are 10 Pa of the precursor for 2 s and 100 Pa of each co-reactant for 10 s. optB88-vdW is close kin to rev-vdW-DF2, and RPBE has no dispersion, which can give a molecule a false barrier to landing. The model has only the film's own surface and buries free carbon only where a quantity says so, so it can miss the decomposition that ends a real window. It assumes that by-products never return, so that an uphill cycle can run, that a dose of Si or B limits itself, and that just one layer of a compound film can react in a cycle, and mixes freely. It also assumes that H and a co-reactant's own species don't crowd the precursor's, though in DFT's layers they do. Many windows rest on that, so a note gives rev-vdW-DF2's value with shared crowding where it differs. Each cycle has its own list of steps, whose choice can change a carbon-bearing precursor's growth hundreds of times, and decide whether there is any. A full layer can jam, since a step's products need their whole size in it, which can give a false lack of growth. Growth can be very sensitive to those sizes: making one residue 7% smaller cut one cycle's a hundredfold, and giving fragments that differ only in H their own sizes, in place of one, moved some onsets by over 200 K, in several functionals alike. Growth counts as the film's where it's near its composition, the precursor doesn't go on depositing with its residues, and no one foreign solid stays favoured, with over one atom a nm² of its foreign elements on the face, through all the doses (in unlimited growth, the precursor's) of the last cycle, or of most of the last ones where they swing. One usually is after some dose, so a real film may be impure. Growth doesn't count as self-limited where a longer dose of the precursor, or of a co-reactant with Al or Zn, was found to raise the deposit steeply, to several layers. All four functionals put every checked deposition from a halide, a carbonyl or RuO4 too far uphill, by about half of its enthalpy's mean size, so a lack of growth, or etching, may be false even where they agree. This model missed our pass mark against published processes (70% of each outcome right, and temperatures within 50 K, better than guessing their median and 75% in order). So did an earlier version, whose cases guided its changes. It ran at its own doses, on flat faces, and is fitted to no case, but wasn't built blind to any. Growth counted, self-limited or not, at any temperature that the paper tried, unless one foreign solid stayed favoured. The figures are rev-vdW-DF2's. Its new cases are too few for a pass. Of 6 processes that grew the metal, it grew it in 3, but all of those are just old cases with one more dose. In 6 that grew an oxide or a nitride, it grew no metal, but nothing else either. For 7 precursors, its temperatures of decomposition were a mean 219 K from the published ones (42% of the absolute temperature; +162 K with its sign), or 120 K (23%; +40 K) if their carbon can become graphite, against 85 K for guessing their median. Many of the published ones are only upper bounds, and one is disputed. On the old cases, which are no test of the changes, it grew the metal in 19 of the 24 that did (RPBE in 4, and rev-vdW-DF2 in 2 if every adsorbate crowds every other), and wrongly in 3 of the 11 that didn't. It was off by 78 K (16%; +58 K) in 18 lowest reported temperatures of growth, against 47 K for guessing, and by 267 K (50%; +255 K) in 8 of decomposition, or 126 K (24%; +37 K) with graphite, against 86 K. Temperatures outside 50 to 650 °C count as those ends, and without graphite 9 of the 15 precursors didn't decompose below 650 °C. Most of the processes that grew the metal burn the ligands of Ru, Rh or Ir, and none confirms the model's growth from a chloride, or of a silicide or an aluminide. The model also missed our pass mark on published processes for Co, Cu, Ni, Pt, W and four nitrides, with no silicide or aluminide among them. They were listed beforehand, but the model was then changed after runs on closely related cycles, and a few weren't calculated. In rev-vdW-DF2 it grew the metal in 13 of 15 that did (7 if every adsorbate crowds every other, and 4 in RPBE), though two of those were only a Cu precursor's own decomposition. The count stayed at 13 until more of nitrogen's steps were added, which made it 14, but that came after these results had been seen, so the gain is no test. It grew the metal in just 2 of 12 more that had been set aside as poorer tests. It grew a conducting nitride in 2 of 10 that did, and only from 450 °C. Of 28 that gave an oxide, another nitride or nothing, it wrongly grew the conductor in 11 (4 with that crowding), and nothing in 14. With O₂ or O₃ as the only co-reactant, all 12 processes of Co, Cu, Ni and W really gave oxides, but it gave the metal in 7. It was off by a mean 122 K (23% of the absolute temperature; +89 K with its sign) in 11 lowest reported temperatures of growth, most of all on the nitrides, against 79 K for guessing their median. In 11 temperatures of decomposition, many only bounds and none on Cu or Ni, it was off by 264 K (51%; +264 K), or 135 K (26%; +84 K) with graphite, against 66 K. Those figures count as 650 °C the 2 that didn't grow below that, and the 7 that didn't decompose (1 with graphite)."], "members": [{"member": "Mo(110)", "note": "With shared crowding, 0 K. At 250 °C rev-vdW-DF2 favours solid MoSi2 after Si2H6, by 0.51 eV an atom. The model keeps such atoms on top, for another dose to remove, so a real film may be less pure, or that solid. MoF5 leaves as fast as its vapour pressure in the model allows at 50 to 75 °C in r²SCAN+rVV10. That rate is an upper bound, and the pressure can be several powers of ten off, so any etching, onset or end of growth there is unsure. ", "optB88-vdW": 375.0, "RPBE": 375.0}, {"member": "Mo(111)", "note": "With shared crowding, 50 K. The model keeps such atoms on top, for another dose to remove, so a real film may be less pure, or that solid. MoF5 leaves as fast as its vapour pressure in the model allows at 50 °C in r²SCAN+rVV10. That rate is an upper bound, and the pressure can be several powers of ten off, so any etching, onset or end of growth there is unsure. At 125 °C in rev-vdW-DF2 the cycles don't settle, but swing, and their mean is given. Such swings need the model's uniform layer, and may not be real. Whether the film grows up to 400 °C in rev-vdW-DF2 is reversed if a metal atom can join or leave the film with one halogen, as at a kink. Near or below the simulated amounts of F*, DFT's layers rebuild the face or react, so their saturation is unsure, and a real face may go on reacting.", "rev-vdW-DF2": 125.0, "r²SCAN+rVV10": 0.0, "optB88-vdW": 125.0, "RPBE": 25.0}, {"member": "Mo(321)", "note": "With shared crowding, 0 K. At 225 °C rev-vdW-DF2 favours solid MoF3 after MoF6, by 0.09 eV an atom; and MoSi2 after Si2H6, by 1.07 eV an atom. The model keeps such atoms on top, for another dose to remove, so a real film may be less pure, or that solid. In the model all sites are alike, and each fragment and top has the best place that was found, so on this face every site can act as the step's edge, and the terraces have no paths of their own. MoF4 or MoF5 leaves as fast as its vapour pressure in the model allows at 50 to 75 and 200 °C in r²SCAN+rVV10; 50 °C in optB88-vdW. That rate is an upper bound, and the pressure can be several powers of ten off, so any etching, onset or end of growth there is unsure. Up to 400 °C the film is etched as MoF4 in only some functionals (400 °C in RPBE), so that may be their error.", "rev-vdW-DF2": 375.0, "optB88-vdW": 375.0}, {"member": "Mo₃Si(110)", "note": "MoF4 leaves as fast as its vapour pressure in the model allows at 225 °C in r²SCAN+rVV10. That rate is an upper bound, and the pressure can be several powers of ten off, so any etching, onset or end of growth there is unsure. In rev-vdW-DF2 at 175 to 400 °C a dose converts or removes nearly all of the main solid in the one layer within reach, so with a deeper reach it might go on. Near or below the simulated amounts of F*, DFT's layers rebuild the face or react, so their saturation is unsure, and a real face may go on reacting.", "rev-vdW-DF2": 0.0, "r²SCAN+rVV10": 0.0, "optB88-vdW": 0.0, "RPBE": 0.0}, {"member": "Mo₅Si₃(110)", "note": "MoF5 leaves as fast as its vapour pressure in the model allows at 50 to 75 °C in r²SCAN+rVV10. That rate is an upper bound, and the pressure can be several powers of ten off, so any etching, onset or end of growth there is unsure. Near or below the simulated amounts of F*, DFT's layers rebuild the face or react, so their saturation is unsure, and a real face may go on reacting.", "rev-vdW-DF2": 0.0, "r²SCAN+rVV10": 0.0, "optB88-vdW": 0.0, "RPBE": 0.0}, {"member": "hexagonal MoSi₂(10-11)", "note": "With shared crowding, 125 K. MoF4 leaves as fast as its vapour pressure in the model allows at 200 °C in r²SCAN+rVV10; 150 °C in optB88-vdW. That rate is an upper bound, and the pressure can be several powers of ten off, so any etching, onset or end of growth there is unsure. In rev-vdW-DF2 at 150 to 400 °C a dose converts or removes nearly all of the main solid in the one layer within reach, so with a deeper reach it might go on. Near or below the simulated amounts of F*, DFT's layers rebuild the face or react, so their saturation is unsure, and a real face may go on reacting.", "r²SCAN+rVV10": 275.0, "RPBE": 0.0}, {"member": "tetragonal MoSi₂(110)", "note": "At 250 °C rev-vdW-DF2 favours solid MoF3 after MoF6, by 0.34 eV an atom. The model keeps such atoms on top, for another dose to remove, so a real film may be less pure, or that solid. MoF4 or MoF5 leaves as fast as its vapour pressure in the model allows at 100 to 125 °C in rev-vdW-DF2; 50 to 75 °C in r²SCAN+rVV10; 50 °C in optB88-vdW. That rate is an upper bound, and the pressure can be several powers of ten off, so any etching, onset or end of growth there is unsure. In rev-vdW-DF2 at 100 to 400 °C a dose converts or removes nearly all of the main solid in the one layer within reach, so with a deeper reach it might go on. Near or below the simulated amounts of F*, DFT's layers rebuild the face or react, so their saturation is unsure, and a real face may go on reacting.", "r²SCAN+rVV10": 175.0, "optB88-vdW": 325.0}, {"member": "tetragonal MoSi₂(112)", "note": "With shared crowding, 0 K. In rev-vdW-DF2 at 225 to 400 °C a dose converts or removes nearly all of the main solid in the one layer within reach, so with a deeper reach it might go on. Near or below the simulated amounts of F* and Si*, DFT's layers rebuild the face or react, so their saturation is unsure, and a real face may go on reacting.", "rev-vdW-DF2": 200.0, "r²SCAN+rVV10": 150.0, "optB88-vdW": 175.0, "RPBE": 0.0}]}]}